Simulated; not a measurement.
{"formula": "SrAl2As2", "space_group": "P2/m", "property": "effective masses", "method": {"name": "r²SCAN without spin–orbit coupling or phonons, as the bare bands' conductivity masses, averaged over each edge's carriers at 300 K", "program": "The DFT code and BoltzTraP2 26.3.1", "known_error": "In our tests against HSE06 with spin–orbit coupling, r²SCAN's mean masses were 8% off for the electrons of 12 semiconductors and 13% off for the holes of nine, which were mostly too light."}, "notes": ["A carrier's mass is the harmonic mean over directions.", "The distance to the next band is the least at one k-point, among the states within 0.1 eV of the edge.", "Coordinates of k are in the reciprocal axes of the conventional cell."], "values": {"electron_mass_mₑ": 0.33, "electron_masses_by_direction_mₑ": {"along b": 0.14, "at 17° from the normal to the bc plane": 0.86, "at 17° from c": 1.3}, "electron_density_of_states_mass_mₑ": 0.55, "effective_density_of_conduction_states_at_300_K_per_cm3": 1e+19, "conduction_bottom_at": "Γ", "distance_to_the_next_conduction_band_eV": 0.22, "hole_mass_mₑ": 0.53, "hole_masses_by_direction_mₑ": {"at 13° from a": 0.25, "along b": 0.86, "at 13° from the normal to the ab plane": 1.8}, "hole_density_of_states_mass_mₑ": 0.7, "effective_density_of_valence_states_at_300_K_per_cm3": 1.5e+19, "valence_top_at": "zone-boundary point k = (0.5, 0, −0.5)", "distance_to_the_next_valence_band_eV": 0.29}, "structure": {"cell": {"a": 9.741, "b": 4.044, "c": 12.623, "beta": 96.69}, "sites": [["Sr", "1a", 0, 0, 0], ["Sr", "1g", 0.5, 0, 0.5], ["Sr", "2n", 0.1953, 0.5, 0.2789], ["Al", "2m", 0.1128, 0, 0.5671], ["Al", "2m", 0.3961, 0, 0.0559], ["Al", "2n", 0.1991, 0.5, 0.8272], ["Al", "2n", 0.4028, 0.5, 0.7218], ["As", "2m", 0.0564, 0, 0.7595], ["As", "2m", 0.4416, 0, 0.2563], ["As", "2n", 0.2404, 0.5, 0.0269], ["As", "2n", 0.2629, 0.5, 0.538]], "relaxed_in": "r²SCAN", "starting_structure": "a guess, made by putting other elements into another crystal's structure, and relaxing or resizing it with learned potentials"}, "ground_state": {"method": "r²SCAN", "program": "dft", "energy_above_hull_meV_per_atom": 41, "magnetic_order": "none"}, "notes_on_the_results": {"notes": ["The remaining notes are on the crystal's structure and ground state.", "At its size, the gap in r²SCAN is typically 20 to 40% too narrow, by our tests, and can be under half the real one."]}, "run_times": {"this_property": ["r²SCAN single point with band energies, 6 runs (20 atoms, 48 k-points): from 16 s (bands at 39 k-points) to 51 s (bands at 226 k-points) on 16 vCPUs (AMD EPYC), summing to 3.6 min.", "BoltzTraP2, band interpolation and Boltzmann transport (20 atoms, 5 bands, 733 irreducible k-points): 21 s on 4 vCPUs (Intel Xeon).", "Together these used 59 vCPU-minutes."]}}